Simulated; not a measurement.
{"material": "R-3m Bi(0001) on F-43m GaAs(110)", "family": "metals on semiconductors and insulators", "design": {"substrate": "GaAs", "film": "Bi", "fit": 1}, "method": "One abrupt interface between two stoichiometric slabs in vacuum, at 0 K, with the film strained to the substrate. Indices are on the axes of each space group's standard setting. Each crystal was relaxed beforehand in r²SCAN+rVV10 in VASP. The learned potential PET-MAD ranked its faces and endings, and with D3 chose the arrangement, and but for magnetic metals and some other magnets set the film's thinning and inner displacements and each slab's far face, which DFT holds as they are. r²SCAN+rVV10 in our DFT code (PAW, 480 eV, dipole correction) relaxed up to 6 Å on each side of the interface, and the same atoms of each slab alone, for up to three pairs of endings. The values are those of the pair with the highest work of separation less the cost of its two cuts, which is the potential's less what the bare slabs gain in DFT. Band edges are those of the unstrained bulk crystals in HSE06, plus any spin–orbit shift from r²SCAN in VASP, lined up by the atoms' potentials in each slab's middle, and followed to the interface along any field there.", "check_against_measurements": {"summary": "The barriers were compared with published measurements on 249 pairs, whatever face was measured and with a pair's two barriers related by its measured gap, and were 0.45 eV off for electrons and 0.53 for holes (root mean square), with the largest misses on wide gaps. Their differences between two substrates under one metal beat predicting none, though for electrons only narrowly without the gaps of over 5 eV, but those between two metals on one substrate didn't: they were 0.44 eV off against 0.38, though 70% of those measured at 0.2 eV or more had the right sign. The works were compared with those of 62 pairs, mostly from liquid drops on ceramics or glass and then raised by 28% (the median by which the solid metals' calculated surface energies exceed their liquids' measured surface tensions), and were 0.76 J/m² too high on average, most of all on nitrides, SiC and diamond, and their differences were worse than predicting none (1.04 against 0.54 J/m²). The dipole is unchecked. Where two metals' barriers were calculated to differ by 0.65 eV or more, the measured difference was typically a third of that, so a ranking of metals is the calculation's, and may not hold in real contacts. The 25 electron barriers that were calculated at 0.6 eV or less, with 1.5 eV or more for holes, were 0.5 eV too low on average. About a fifth of the library was added after this comparison: most of its magnets, ordered alloys and semimetals, every crystal of over 24 atoms, and those with Pr, Nd or a noble gas. Eleven electron barriers with those metals, seven of them Cr's, were then 0.77 eV off, or 0.43 without Cr on BN, which was 2.2 eV too low. Three more were stopped unfinished.", "properties": {"electron barrier": {"bar": "missed, with an error in a change of substrate of 0.63 eV, against a bar of 0.40 and 1.31 for predicting no change", "least_change_taken_as_resolved": "0.65 eV"}, "hole barrier": {"bar": "missed, with an error in a change of substrate of 0.80 eV, against a bar of 0.40 and 1.71 for predicting no change", "least_change_taken_as_resolved": "0.8 eV"}}, "failed": {"a barrier's change between two metals on one substrate": "an error of 0.44 eV, against a bar of 0.40 and 0.38 for predicting no change", "work of separation": "an error in a change of 1.04 J/m², against a bar of 0.45 and 0.54 for predicting no change"}}, "known_limit": "Against measurements of liquid metals on crystals with a gap, this method's works of separation did worse than predicting no change. They are those of ideal, clean faces, and can be many times the measured ones, above all on diamond, SiC and nitrides. Our DFT code often warns that a k-mesh, which is shifted off Γ, lacks the crystal's symmetry. For 107 bulk crystals with that warning, the HSE06 gaps were within 0.1 eV of VASP's. Its effect on the slabs is untested.", "warnings": ["Nothing tests how far the two crystals would react in time, or whether this interface could be grown. Other faces, endings or oxygen contents can give very different values."], "caution": "Some of these results are doubtful; see the notes after them.", "substrate": {"formula": "GaAs", "space_group": "F-43m", "lattice_lengths_A": [5.65, 5.65, 5.65], "face": "(110)", "cells_in_the_ending": 1, "outer_planes_before_relaxing": "GaAs, GaAs at 2.0 Å", "on_the_relaxed_bare_face": "each element's outermost atom lies at a depth of 0.0 Å for As and 0.7 Å for Ga", "hse06_gap_eV": 1.31, "r2scan_rvv10_gap_without_spin_orbit_coupling_eV": 1.02, "spin_orbit_coupling_included": true, "bare_ionisation_energy_eV": 5.17, "bare_electron_affinity_eV": 3.86}, "film": {"formula": "Bi", "space_group": "R-3m", "lattice_lengths_A": [4.524, 4.524, 12.052], "face": "(0001)", "cells_in_the_ending": 1, "outer_planes_before_relaxing": "Bi, Bi at 1.6 Å", "note": "The lattice lengths are the unstrained crystal's, and the bare levels the strained film's.", "bare_work_function_eV": 4.22}, "fit": "5 cells of Bi(0001) on 4 of GaAs(110), with [10-10] along [1-10], in 90.3 Å² and 126 atoms; the film is strained by +2.0% and −0.1% in the plane and −1.1% along its normal", "values": {"electron_barrier_eV": 0.76, "hole_barrier_eV": 0.54, "work_of_separation_J_per_m2": 0.42, "shortest_distance_across_A": 2.96, "interface_dipole_eV": -0.4}, "standard_errors": {}, "definitions": {"electron_barrier_eV": "The substrate's conduction edge less the Fermi level.", "hole_barrier_eV": "The Fermi level less the substrate's valence edge.", "work_of_separation_J_per_m2": "The energy to part the interface into two relaxed slabs, with the film still strained.", "shortest_distance_across_A": "The shortest distance between an atom of the substrate and one of the film.", "interface_dipole_eV": "How far joining raises the film's levels against the substrate's, from where a common vacuum level puts them."}, "search": ["the learned potential PET-MAD, with D3's dispersion, relaxed 32 placings, and has a work of separation of 0.41 J/m² for this one", "GaAs ends, before relaxing and in one cell of its face, in GaAs, GaAs at 2.0 Å", "Bi ends, before relaxing and in one cell of its face, in Bi, Bi at 1.6 Å"], "other_endings": [], "bonding": "shortest distance across 2.96 Å (Bi–Ga, the film's atom first); contacts within 1.17 times their covalent radii and 0.7 Å of both atoms' shortest: Bi–Ga 2.2 per nm² at 2.96–3.08 Å", "structure": {"cell_A": [[-7.99, 0.0, 0.0], [-3.995, -11.299, 0.0], [0.0, 0.0, 48.0]], "symbols": "Ga As Ga As Ga As Ga As Ga As Ga As Ga As Ga As Ga As Ga As Ga As Ga As Ga As Ga As Ga As Ga As Ga As Ga As Ga As Ga As Ga As Ga As Ga As Ga As Ga As Ga As Ga As Ga As Ga As Ga As Ga As Ga As Ga As Ga As Ga As Ga As Ga As Ga As Ga As Ga As Ga As Ga As Ga As Ga As Ga As Ga As Ga As Ga As Bi Bi Bi Bi Bi Bi Bi Bi Bi Bi Bi Bi Bi Bi Bi Bi Bi Bi Bi Bi Bi Bi Bi Bi Bi Bi Bi Bi Bi Bi", "substrate_atoms": 96, "positions_from_the_learned_potential_A": [[-6.0, -3.23, 7.36], [-8.0, -4.42, 6.7], [-7.99, -5.63, 8.85], [-6.0, -1.4, 8.95], [-5.99, -2.84, 10.95], [-7.99, -4.26, 10.92], [-7.99, -5.65, 12.93], [-5.99, -1.41, 12.93], [-5.99, -2.82, 14.93], [-7.99, -4.24, 14.93], [-7.99, -5.65, 16.92], [-5.99, -1.41, 16.92], [-5.99, -2.82, 18.92], [-7.99, -4.24, 18.92], [-7.99, -5.65, 20.92], [-5.99, -1.41, 20.92], [-5.99, -2.82, 22.92], [-7.99, -4.24, 22.92], [-7.99, -5.64, 24.92], [-5.99, -1.43, 24.93], [-6.0, -2.81, 26.97], [-7.99, -4.25, 26.95], [-8.01, -5.99, 28.66], [-6.0, -1.57, 29.09], [-2.0, -3.23, 7.36], [-4.0, -4.42, 6.7], [-4.0, -5.63, 8.85], [-2.0, -1.4, 8.95], [-2.0, -2.84, 10.95], [-4.0, -4.26, 10.92], [-3.99, -5.65, 12.93], [-2.0, -1.41, 12.93], [-2.0, -2.82, 14.93], [-3.99, -4.24, 14.93], [-3.99, -5.65, 16.92], [-2.0, -1.41, 16.92], [-2.0, -2.82, 18.92], [-3.99, -4.24, 18.92], [-3.99, -5.65, 20.92], [-2.0, -1.41, 20.92], [-2.0, -2.82, 22.92], [-3.99, -4.24, 22.92], [-4.0, -5.65, 24.9], [-2.0, -1.42, 24.91], [-1.99, -2.81, 26.93], [-3.99, -4.2, 26.89], [-3.99, -5.85, 28.65], [-1.99, -1.56, 29.04], [-6.0, -8.88, 7.36], [-8.0, -10.07, 6.7], [-7.99, -11.28, 8.85], [-6.0, -7.05, 8.95], [-5.99, -8.49, 10.95], [-7.99, -9.91, 10.92], [-3.99, 0.0, 12.93], [-5.99, -7.06, 12.93], [-5.99, -8.47, 14.93], [-7.99, -9.89, 14.93], [-3.99, 0.0, 16.92], [-5.99, -7.06, 16.92], [-5.99, -8.47, 18.92], [-7.99, -9.89, 18.92], [-3.99, 0.0, 20.92], [-5.99, -7.06, 20.92], [-5.99, -8.47, 22.92], [-7.99, -9.89, 22.92], [-7.99, -11.29, 24.93], [-5.99, -7.06, 24.92], [-5.99, -8.45, 26.94], [-7.99, -9.86, 26.93], [-4.0, -0.2, 28.73], [-5.95, -7.22, 29.07], [-9.99, -8.88, 7.36], [-4.0, -10.07, 6.7], [-4.0, -11.28, 8.85], [-9.99, -7.05, 8.95], [-9.99, -8.49, 10.95], [-4.0, -9.91, 10.92], [-7.99, 0.0, 12.93], [-9.99, -7.06, 12.93], [-9.99, -8.47, 14.93], [-3.99, -9.89, 14.93], [0.0, 0.0, 16.92], [-9.99, -7.06, 16.92], [-9.99, -8.47, 18.92], [-3.99, -9.89, 18.92], [-7.99, 0.0, 20.92], [-9.99, -7.06, 20.92], [-9.99, -8.47, 22.92], [-3.99, -9.89, 22.92], [-7.99, -0.02, 24.88], [-9.98, -7.06, 24.91], [-9.99, -8.45, 26.93], [-3.99, -9.86, 26.85], [-7.99, -0.35, 28.44], [-10.04, -7.26, 29.07], [-9.34, -4.0, 41.3], [-2.7, -6.25, 39.73], [-8.07, -6.27, 37.2], [-1.43, -4.0, 35.63], [-6.73, -8.52, 33.17], [-8.13, -6.17, 31.74], [-5.35, -6.25, 41.3], [-6.69, -8.51, 39.73], [-4.07, -8.53, 37.2], [-5.42, -6.27, 35.62], [-10.76, -10.78, 33.18], [-4.14, -8.55, 31.54], [-5.35, -10.77, 41.3], [-2.7, -1.73, 39.73], [-8.07, -1.75, 37.2], [-5.42, -10.79, 35.61], [-6.66, -4.02, 33.26], [-8.11, -1.81, 31.7], [-9.34, -8.51, 41.3], [-10.69, -10.77, 39.73], [-8.07, -10.79, 37.2], [-9.42, -8.53, 35.63], [-2.84, -1.81, 33.12], [-8.1, -10.76, 31.63], [-5.35, -1.74, 41.3], [-6.69, -3.99, 39.73], [-4.07, -4.01, 37.2], [-5.41, -1.74, 35.63], [-2.85, -6.28, 33.17], [-4.14, -4.1, 31.49]], "relaxed_positions_A": [[-6.0, -3.23, 7.36], [-8.0, -4.42, 6.7], [-7.99, -5.63, 8.85], [-6.0, -1.4, 8.95], [-5.99, -2.84, 10.95], [-7.99, -4.26, 10.92], [-7.99, -5.65, 12.93], [-5.99, -1.41, 12.93], [-5.99, -2.82, 14.93], [-7.99, -4.24, 14.93], [-7.99, -5.65, 16.92], [-5.99, -1.41, 16.92], [-5.99, -2.82, 18.92], [-7.99, -4.24, 18.92], [-7.99, -5.65, 20.92], [-5.99, -1.41, 20.92], [-5.99, -2.82, 22.92], [-7.99, -4.24, 22.92], [-7.99, -5.65, 24.92], [-5.99, -1.43, 24.93], [-6.0, -2.81, 26.98], [-8.0, -4.24, 26.94], [-8.01, -5.99, 28.65], [-6.0, -1.58, 29.11], [-2.0, -3.23, 7.36], [-4.0, -4.42, 6.7], [-4.0, -5.63, 8.85], [-2.0, -1.4, 8.95], [-2.0, -2.84, 10.95], [-4.0, -4.26, 10.92], [-3.99, -5.65, 12.93], [-2.0, -1.41, 12.93], [-2.0, -2.82, 14.93], [-3.99, -4.24, 14.93], [-3.99, -5.65, 16.92], [-2.0, -1.41, 16.92], [-2.0, -2.82, 18.92], [-3.99, -4.24, 18.92], [-3.99, -5.65, 20.92], [-2.0, -1.41, 20.92], [-2.0, -2.82, 22.92], [-3.99, -4.24, 22.92], [-4.0, -5.66, 24.91], [-2.0, -1.42, 24.91], [-1.99, -2.8, 26.94], [-3.99, -4.21, 26.9], [-4.0, -5.86, 28.66], [-2.01, -1.57, 29.06], [-6.0, -8.88, 7.36], [-8.0, -10.07, 6.7], [-7.99, -11.28, 8.85], [-6.0, -7.05, 8.95], [-5.99, -8.49, 10.95], [-7.99, -9.91, 10.92], [-3.99, 0.0, 12.93], [-5.99, -7.06, 12.93], [-5.99, -8.47, 14.93], [-7.99, -9.89, 14.93], [-3.99, 0.0, 16.92], [-5.99, -7.06, 16.92], [-5.99, -8.47, 18.92], [-7.99, -9.89, 18.92], [-3.99, 0.0, 20.92], [-5.99, -7.06, 20.92], [-5.99, -8.47, 22.92], [-7.99, -9.89, 22.92], [-7.99, -11.29, 24.93], [-5.99, -7.07, 24.92], [-5.99, -8.45, 26.96], [-8.0, -9.86, 26.94], [-4.01, -0.2, 28.75], [-5.96, -7.22, 29.09], [-9.99, -8.88, 7.36], [-4.0, -10.07, 6.7], [-4.0, -11.28, 8.85], [-9.99, -7.05, 8.95], [-9.99, -8.49, 10.95], [-4.0, -9.91, 10.92], [-7.99, 0.0, 12.93], [-9.99, -7.06, 12.93], [-9.99, -8.47, 14.93], [-3.99, -9.89, 14.93], [0.0, 0.0, 16.92], [-9.99, -7.06, 16.92], [-9.99, -8.47, 18.92], [-3.99, -9.89, 18.92], [-7.99, 0.0, 20.92], [-9.99, -7.06, 20.92], [-9.99, -8.47, 22.92], [-3.99, -9.89, 22.92], [-7.99, -0.02, 24.88], [-9.99, -7.06, 24.92], [-10.0, -8.45, 26.94], [-4.0, -9.87, 26.86], [-7.99, -0.37, 28.45], [-10.04, -7.27, 29.08], [-9.35, -4.0, 41.29], [-2.71, -6.26, 39.72], [-8.08, -6.28, 37.19], [-1.43, -4.01, 35.6], [-6.72, -8.5, 33.17], [-8.12, -6.16, 31.73], [-5.36, -6.26, 41.29], [-6.71, -8.52, 39.72], [-4.08, -8.54, 37.19], [-5.42, -6.27, 35.6], [-10.75, -10.79, 33.2], [-4.12, -8.58, 31.51], [-5.36, -10.78, 41.29], [-2.71, -1.74, 39.72], [-8.08, -1.76, 37.19], [-5.43, -10.8, 35.59], [-6.63, -4.01, 33.28], [-8.09, -1.83, 31.69], [-9.35, -8.52, 41.29], [-10.7, -10.78, 39.72], [-8.08, -10.8, 37.19], [-9.42, -8.54, 35.59], [-2.84, -1.81, 33.12], [-8.1, -10.74, 31.6], [-5.36, -1.74, 41.29], [-6.71, -4.0, 39.72], [-4.08, -4.02, 37.19], [-5.41, -1.74, 35.59], [-2.86, -6.27, 33.15], [-4.14, -4.07, 31.43]], "largest_force_eV_per_A": 0.021}, "notes_on_the_results": {"warnings": ["Bi has few states at its Fermi level, which its faces, strain or doping can therefore move, and it's calculated without spin–orbit coupling."]}, "run_times": ["structure search with the learned potential PET-MAD and D3 (126 atoms): 254 s on 16 vCPUs (AMD EPYC).", "r²SCAN+rVV10 potentials and edges of a bulk crystal in our DFT code (2 atoms): 9 s on 16 vCPUs (Intel Xeon).", "HSE06 band edges of a bulk crystal in our DFT code (2 atoms): 11 s on 16 vCPUs (Intel Xeon).", "r²SCAN+rVV10 relaxation of a slab in our DFT code, 3 runs (30 to 126 atoms): 87 to 238 s each on 16 vCPUs (AMD EPYC, Intel Xeon).", "r²SCAN+rVV10 single point of a slab in our DFT code, 2 runs (96 to 126 atoms): 255 to 493 s each on 60 vCPUs (Intel Xeon).", "r²SCAN+rVV10 single point of a slab in our DFT code (30 atoms): 68 s on 16 vCPUs (AMD EPYC)."]}